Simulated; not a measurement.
{"series": "Adsorption of C4F8 on β-Si₃N₄(0001)", "what_changes": "how the surface is ended", "about": "These values are gathered from the members' own records, and the series may have further members that aren't given here. A pair of members is compared in the methods that have both. The methods disagree on it if two put it in opposite orders, each by more than any stated margin, and it's otherwise too close to tell if one is within that margin. Signs are counted likewise. A percentage is null where the mean size is within the margin. Agreement between methods doesn't show that they're right.", "quantities": [{"quantity": "adsorption energy, in eV", "methods_and_checks": ["Plane-wave PAW DFT, with one adsorbate in a periodic slab's cell. A learned potential proposed the poses, r²SCAN+rVV10 relaxed the best, and the other functionals took its lowest structure, which they relaxed again on metals and left as it was elsewhere, so another form may be lower in them. Each value is for the lowest structure found in which the adsorbate stays whole, counted from the clean slab and the free adsorbate, and is negative for binding. A member that reacted in every start, or in effect in its lowest structure, is missing. Reactions weren't searched for and no barrier was calculated, so a member with no remark on a lower product may be only metastable too. Members can also differ in their cell, as each one's coverage shows, and unlike surfaces in their slab's thickness and in how fully they're ended."], "members": [{"member": "bare β-Si₃N₄(0001)", "note": "0.7 per nm²; F bonded to the surface's Si at 1.95 Å; counted from a metastable form of the clean slab; the search also met a lower product of a reaction, at -7.65 eV in r²SCAN+rVV10; its class is unchecked against measurements", "r²SCAN+rVV10": -0.66, "rev-vdW-DF2": -0.43, "RPBE-D3": -0.24, "HSE06-D3": -0.51, "ωB97M-V": -0.7}, {"member": "β-Si₃N₄(0001) with 6.0 F and 6.0 NH per nm²", "note": "0.7 per nm²; no bond to the surface; its class is unchecked against measurements", "r²SCAN+rVV10": -0.51, "rev-vdW-DF2": -0.35, "RPBE-D3": -0.28, "HSE06-D3": -0.34, "ωB97M-V": -0.5}, {"member": "β-Si₃N₄(0001) with 6.0 NH₂ and 6.0 NH per nm²", "note": "0.7 per nm²; no bond to the surface; its class is unchecked against measurements", "r²SCAN+rVV10": -0.39, "rev-vdW-DF2": -0.18, "RPBE-D3": -0.12, "HSE06-D3": -0.19, "ωB97M-V": -0.4}, {"member": "β-Si₃N₄(0001) with 6.0 OH and 6.0 NH per nm²", "note": "0.7 per nm²; no bond to the surface; counted from a metastable form of the clean slab; its class is unchecked against measurements", "r²SCAN+rVV10": -0.55, "rev-vdW-DF2": -0.35, "RPBE-D3": -0.26, "HSE06-D3": -0.34, "ωB97M-V": -0.54}], "agreement": {"margin": 0.05, "all methods": {"on_each_member's_sign": {"agree": 4, "disagree": 0}, "on_each_pair's_order": {"agree": 3, "disagree": 0, "too_close_to_tell": 3}}, "rev-vdW-DF2 against r²SCAN+rVV10": {"on_each_member's_sign": {"agree": 4, "disagree": 0}, "on_each_pair's_order": {"agree": 5, "disagree": 0, "too_close_to_tell": 1}, "mean_difference": 0.2, "mean_absolute_difference_as_percent_of_the_mean_size": 37.9, "mean_absolute_difference_in_changes_between_members_as_percent_of_their_mean_size": 25.9}, "RPBE-D3 against r²SCAN+rVV10": {"on_each_member's_sign": {"agree": 4, "disagree": 0}, "on_each_pair's_order": {"agree": 3, "disagree": 0, "too_close_to_tell": 3}, "mean_difference": 0.302, "mean_absolute_difference_as_percent_of_the_mean_size": 57.3, "mean_absolute_difference_in_changes_between_members_as_percent_of_their_mean_size": 69.4}, "HSE06-D3 against r²SCAN+rVV10": {"on_each_member's_sign": {"agree": 4, "disagree": 0}, "on_each_pair's_order": {"agree": 5, "disagree": 0, "too_close_to_tell": 1}, "mean_difference": 0.182, "mean_absolute_difference_as_percent_of_the_mean_size": 34.6, "mean_absolute_difference_in_changes_between_members_as_percent_of_their_mean_size": 24.7}, "ωB97M-V against r²SCAN+rVV10": {"on_each_member's_sign": {"agree": 4, "disagree": 0}, "on_each_pair's_order": {"agree": 5, "disagree": 0, "too_close_to_tell": 1}, "mean_difference": -0.0075, "mean_absolute_difference_as_percent_of_the_mean_size": 3.3, "mean_absolute_difference_in_changes_between_members_as_percent_of_their_mean_size": 20.0}}}]}